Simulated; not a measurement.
{"reaction": "HfCp2Cl2 + SiH(OSiH3)3 → HfHCpCl2 + Si(OSiH3)3(cyclo[CHCHCHCHCH])", "site": "SiH(OSiH3)3 stands for a hydride. The surface is silica.", "what": "Exchange. It breaks Hf–C and Si–H, and makes Hf–H and Si–C.", "abbreviations": {"Cp": "cyclopentadienyl, C5H5"}, "about": "In area-selective deposition, unwanted growth often starts at a few sites or flaws of the surface that should stay bare. This is one first reaction at such a site, of a precursor, a fragment of one, an inhibitor, a co-reactant or a by-product. The second reactant is a small molecule that stands for one site of a surface, and its other groups only cap the bonds that would go on into the solid. It's free in the gas, so it lacks the solid's stiffness, crowding and neighbouring sites, and a cap that bends round and binds can set a value or a trend. Each molecule is taken as a monomer, though some dimerise, as many of Al's do. The entropies and rates are those of two free molecules, so they don't give a chance of sticking to a surface. The reaction was listed by rule, so the same pair may react faster in another way, and its molecules may never have been made. A complex may be held by a cap, and needn't be the lowest. Formulas show which atoms were joined at the start, and no multiple bonds.", "method": {"program": "PySCF 2.15.1, in Gaussian basis sets with density fitting. Elements beyond Kr have scalar-relativistic core potentials, and lighter ones no relativity.", "search": "The learned potential OrbMol-v2 searched each molecule's shapes, conformers and spins. It sought the path from random guesses with the bonds half made, and by drawing the free molecules together, and followed each saddle down on both sides. Isomers of one complex are taken to interconvert freely.", "structures": "The lowest few forms of each molecule and the lowest path's saddles were relaxed in ωB97X-D3(BJ), in def2-TZVP with def2-SVP on C and H. So were that path's intermediates, and the reactants' complex and the deepest one where the potential binds them by over 34 kJ/mol, in one whole spin. That functional also gave the harmonic vibrations (by finite differences), the dipoles, the Mayer bond orders and the Hirshfeld charges, whose free atoms are spherical, spin-restricted Hartree–Fock ones.", "energies": "Single points on those structures in def2-TZVPD, with no counterpoise correction. ωB97M-V is the main method, and each molecule has the spin that is lowest in it. Open shells are unrestricted, and so is a singlet saddle, pair's complex or molecule with a partly filled d shell, where ωB97X-D3(BJ) finds that lower. Those states were tested for stability only in that functional, from which the others start. The d⁰ molecules of Cr, Ru and Os were tested too, unless a doubt says otherwise, but are taken as open shells only where all four functionals prefer that by 8 kJ/mol or more, since exact exchange favours it. Other singlet molecules are restricted and untested. r²SCAN has no exact exchange, and usually puts barriers too low. Spin–orbit coupling is left out, but for the levels of free O, OH and halogen atoms, which are from separate first-order PBE0 runs in our DFT code.", "thermal_terms": "Ideal gases at 1 bar, of rigid rotors with unscaled harmonic vibrations, each in one conformer. The entropy of modes under about 100 cm⁻¹ is damped by Grimme's formula. All the methods share these terms.", "rates": "Transition-state theory from the free reactants over each saddle, with Eckart's tunnelling. That is in series with their meeting, as hard spheres 5 Å across, and with the products' parting, by detailed balance with such a meeting (or for a single product, with its falling apart at kT/h). They're forward rates, in the limit of high pressure, with any complex in a steady state. An error of 10 kJ/mol changes one eightfold at 300 °C. The shared entropies' error can be tenfold too, and isn't in the spread."}, "known_errors": ["Against measurements on small molecules, ωB97M-V missed three of our five marks. Its reaction enthalpies are off by 7 kJ/mol on average (8%) in 27 cases with no transition metal, which passed, and by 20 (24%) in 14 with one, which missed. Its 16 rates of abstraction are off threefold on average, which passed. Its 12 other rates are off twentyfold, and their changes between like cases by 106%, which missed. The worst are its only two of transition metals: Ti(NMe2)4 with NH3 is ten million times too slow, for no known reason, and Fe(CO)4 with H2, which changes spin, 20,000 times too fast. Its 20 activation energies are off by 7 kJ/mol (42%), which missed. In that order CCSD(T), which lacks that Ti case, is off by 6%, 16%, elevenfold, eightfold and 21%. Four more cases have no calculated rate. Nearly all the rates are of silanes and germanes, and none is of Mo, W, Ru, Rh or Ir, nor of an exchange between centres, a silylation, an addition to an oxo or a transfer of O.", "In 47 random cases with a rate, most of them small, a separate search from other random starts gave one over ten times higher in 1 (2%), by 300,000 times, and over ten times lower in 2.", "DFT refines only the potential's lowest saddle for a stage, unless that fails. ", "No site's model was checked against a measurement on a surface. So a small difference between two sites may be chance."], "molecules": {"HfCp2Cl2": {"spin": "singlet", "reacting_bonds": ["Hf–C 2.48 Å, order 0.39; summed over that group's 5 donor atoms, 1.80"], "charges_e": ["Hf +0.51"], "dipole_D": 4.73, "symmetry_number": 2}, "SiH(OSiH3)3": {"spin": "singlet", "reacting_bonds": ["Si–H 1.47 Å, order 0.97"], "charges_e": ["Si +0.56"], "dipole_D": 0.9, "symmetry_number": 3}, "HfHCpCl2": {"spin": "singlet", "reacting_bonds": ["Hf–H 1.83 Å, order 0.97"], "charges_e": ["Hf +0.54"], "dipole_D": 3.8, "symmetry_number": 1}, "Si(OSiH3)3(cyclo[CHCHCHCHCH])": {"spin": "singlet", "reacting_bonds": ["Si–C 1.87 Å, order 0.98"], "charges_e": ["Si +0.56"], "dipole_D": 0.71, "symmetry_number": 1}}, "reaction_enthalpy_at_298_K_kJ_mol": {"ωB97M-V": 138.6, "PW6B95-D3(BJ)": 152.3, "PBE0-D3(BJ)": 135.2, "r²SCAN-D4": 131.6, "range": "20.7 kJ/mol, 15% of their mean size", "signs": "agree"}, "of_which_zero_point_kJ_mol": -9.1, "reaction_entropy_at_298_K_J_mol_K": 20.5, "ωB97M-V_reaction_free_energy_at_1_bar_kJ_mol": {"100 °C": 131.1, "200 °C": 129.2, "300 °C": 127.4, "400 °C": 125.5}, "paths": [{"whole_spin": "singlet", "tries": 200, "path": "The lowest found. A lower one may exist.", "stages": [{"saddle_between": "the reactants' complex and the products' complex, by descents on the potential, whose saddle is like this one", "imaginary_mode_cm-1": "58i", "enthalpy_over_the_free_reactants_at_298_K_kJ_mol": {"ωB97M-V": 159.8, "PW6B95-D3(BJ)": 156.0, "PBE0-D3(BJ)": 147.7, "r²SCAN-D4": 149.1, "range": "12.1 kJ/mol, 8% of their mean size", "signs": "agree"}, "of_which_zero_point_kJ_mol": 0.4, "entropy_at_298_K_J_mol_K": -216.9, "parting": ["Hf–C 2.53 Å, order 0.39; summed over that group's 5 donor atoms, 0.74", "Si–H 1.61 Å, order 0.45"], "forming": ["Hf–H 1.94 Å, order 0.46", "Si–C 2.10 Å, order 0.66"], "other_bonds_between_the_two": ["Hf–Si 3.53 Å, order 0.13", "C–Si 2.59 Å, order 0.17"], "charge_on_the_first_reactants_atoms_e": 0.26, "structure_Å": "Hf 0.00 0.00 0.00; C -1.28 2.16 -1.06; H -1.87 2.32 -0.16; C -0.43 3.08 -1.66; H -0.19 4.08 -1.28; C 0.14 2.48 -2.85; H 0.54 3.04 -3.69; C -0.48 1.19 -3.00; H -0.31 0.51 -3.83; C -1.32 0.99 -1.91; H -2.02 0.15 -1.80; C 0.39 -2.34 0.64; H -0.05 -2.67 1.57; C 1.67 -1.75 0.47; H 2.39 -1.56 1.27; C 1.83 -1.41 -0.89; H 2.69 -0.92 -1.35; C 0.65 -1.80 -1.58; H 0.47 -1.68 -2.65; C -0.24 -2.38 -0.64; H -1.24 -2.75 -0.84; Cl -2.20 -0.31 0.93; Cl 0.91 1.08 1.89; Si 3.81 1.30 -4.05; H 3.04 1.85 -5.19; H 4.36 -0.03 -4.43; H 4.94 2.21 -3.72; O 2.83 1.05 -2.75; Si 2.00 2.20 -1.90; H 1.15 1.08 -1.12; O 2.47 3.61 -2.68; Si 3.34 4.87 -2.09; H 4.67 4.46 -1.58; H 3.54 5.83 -3.21; H 2.60 5.56 -1.00; O 2.71 2.57 -0.45; Si 3.89 1.92 0.48; H 5.21 2.20 -0.15; H 3.75 0.45 0.58; H 3.84 2.53 1.82"}], "lowest_complexes_found": [{"what": "the reactants' complex", "enthalpy_over_the_free_reactants_at_298_K_kJ_mol": {"ωB97M-V": -29.9, "PW6B95-D3(BJ)": -33.3, "PBE0-D3(BJ)": -27.8, "r²SCAN-D4": -23.2, "range": "10.1 kJ/mol, 35% of their mean size", "signs": "agree"}, "entropy_at_298_K_J_mol_K": -183.9, "parting": ["Hf–C 2.48 Å, order 0.40; summed over that group's 5 donor atoms, 1.86", "Si–H 1.47 Å, order 0.95"], "forming": ["Hf–H 3.75 Å, order 0.00", "Si–C 3.98 Å, order 0.00"], "charge_on_the_first_reactants_atoms_e": 0.12}]}], "rates": {"°C": [100, 200, 300, 400], "log10_rate_constant_cm3_per_molecule_and_s": {"ωB97M-V": [-40.1, -35.2, -31.9, -29.6], "PW6B95-D3(BJ)": [-39.6, -34.8, -31.6, -29.3], "PBE0-D3(BJ)": [-38.4, -33.9, -30.8, -28.7], "r²SCAN-D4": [-38.6, -34.0, -31.0, -28.8], "range": [1.7, 1.3, 1.1, 0.9]}, "ωB97M-V_log10_chance_per_collision": [-30.4, -25.6, -22.3, -20.1], "ωB97M-V_limited_at_300_°C_by": "a saddle", "ωB97M-V_tunnelling_factor_at_the_highest_saddle": [1.0, 1.0, 1.0, 1.0]}, "run_times": ["search over shapes, conformers and spins, with the learned potential OrbMol-v2, 3 runs (14 to 23 atoms): 50 to 182 s each on 4 vCPUs (AMD EPYC).", "ωB97X-D3(BJ) relaxations and vibrations, and single points in four functionals, in PySCF, 2 runs (23 to 26 atoms): 2,091 to 2,479 s each on 16 vCPUs (AMD EPYC).", "ωB97X-D3(BJ) relaxations and vibrations, and single points in four functionals, in PySCF, 2 runs (14 to 17 atoms): 906 to 1,118 s each on 8 vCPUs (AMD EPYC).", "search over shapes, conformers and spins, with the learned potential OrbMol-v2 (26 atoms): 172 s on 16 vCPUs (AMD EPYC).", "search for a reaction's path, with the learned potential OrbMol-v2, 2 runs (40 atoms): 2,508 to 3,410 s each on 16 vCPUs (AMD EPYC, Intel Xeon).", "ωB97X-D3(BJ) saddle search and vibrations, and single points in four functionals, in PySCF (40 atoms): 17,313 s on 32 vCPUs (AMD EPYC).", "ωB97X-D3(BJ) relaxation of a complex, its vibrations, and single points in four functionals, in PySCF (40 atoms): 27,148 s on 32 vCPUs (AMD EPYC)."]}